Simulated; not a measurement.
{"property": "binding of a point defect to a dislocation", "host": "Ta", "host_structure": "bcc", "dislocation": "1/2⟨111⟩ screw dislocation", "burgers_vector": "1/2⟨111⟩, 2.84 Å long", "line": "⟨111⟩", "defect": "Ru in place of Ta", "series": ["Substitutes for Ta, and its vacancy, at the 1/2⟨111⟩ screw dislocation in Ta, by defect", "Ru in place of Ta at the dislocations of Ta, by dislocation", "Substitutional Ru at the 1/2⟨111⟩ screw dislocation in bcc elements, by host"], "definition": "The defect's energy in the perfect crystal less that at its best place found at the core, each over the same cell without it, so that a positive value means attraction. The defect is defined by the atoms added and removed, and may take any shape.", "cell": "A periodic cell of 405 atoms, 8.5 Å long along the line, has two straight dislocations of opposite sign. Each lies 20 Å from the nearest other, and the cell was strained to cancel its mean normal stresses across the line, which leaves shear stresses of up to 0.2 GPa. One dislocation takes the defect.", "method": "Plane-wave PAW DFT in our DFT code, at 0 K, with no vibrations or spin–orbit coupling. Every run has a cutoff of 330 eV (the middle of its fade, and below the program's default for many elements), with our DFT code's larger frozen core for Ta, and Gaussian smearing of 0.25 eV. PBEsol relaxed the structures, at its own lattice. The values in r²SCAN and RPBE are single points on those, scaled to each one's own volume. Each supercell's energy follows our DFT code's search for lower electronic states, magnetic ones included. The reference is a perfect supercell of 216 atoms with the same length along the line. Forces are under 0.02 eV/Å, with the atoms over 11 Å across the line from the defect held, on a 1×1×2 k-mesh that is shifted by a quarter step. Half-shifted meshes of 2×2×7 and 3×3×7 in the two cells, run from the same moments with no new search, change PBEsol's binding by -0.01 eV, which is added to each method's value. They also decide between places within 0.08 eV.", "search": "At the core the learned potential PET-MAD made 29 relaxations, from unlike sites and from random leaps. DFT relaxed 5 structures: the lowest of those and some sites picked for their strain or bonding. The perfect crystal was searched likewise, with 1 in DFT.", "known_errors": "This kind of calculation narrowly missed its check against measurements. r²SCAN gave 9 of 13 bindings within a factor of 1.5 (median error 18%), while H in Al, N in Fe, O in Ta and Ag in Al were 36 to 70% too weak. Differences between like cases had 13 of 16 signs right, but a median error of 53%, where 50% was allowed. That covers only the hosts Al, Fe, Ni, Cu, Ag, Ta and W. In a test with embedded-atom potentials, this cell bound a vacancy 1% more strongly in W and 7% more strongly in Fe than a cell over twice as wide. In 5 DFT repeats, a line at least half as long again changed the binding by 0.015 eV (3%) on average. In 11 random cases, a search twice as wide and from another seed changed none by over 0.03 eV (3%). On nine bindings in Al, Cu, Mo and W, eight of them in smaller cells, r²SCAN in VASP differed by 0.012 eV (2%) on average, and by at most 0.035 eV (9%). On 27 in Al, Nb and Ta it differed by 0.029 eV (4%) on average, and most for Fe, whose moments differed too: by 0.12 eV (14%) in Ta, and by 0.23 eV in Nb, where our DFT code found no binding. In 58 tests of r²SCAN, PBEsol and RPBE on small cells, these settings gave forces within 0.5% of those at 600 eV with the default cores.", "doubts": ["Some of these results are doubtful; see the notes after them."], "binding_energy_eV": {"PBEsol": -0.04, "r²SCAN": -0.03, "RPBE": -0.02}, "agreement": "At least one is within 0.03 eV of zero, so the sign is unsure. They span 0.02 eV, or 67% of their mean size.", "by_place": {"about": "PBEsol's binding at each unlike place that it relaxed, on the relaxations' mesh, plus the finer meshes' change of the best place's binding. So the other rows can be 0.1 eV off.", "columns": ["x from the core's middle (Å)", "y", "the clean site's volume (% over the crystal's)", "nearest atoms", "binding (eV)"], "rows": [[-1.6, -5.6, -0.3, "13 Ta at 2.72–3.35 Å", -0.04], [-9.6, -10.2, 0.1, "14 Ta at 2.77–3.32 Å", -0.02, "between the dislocations"], [-5.6, -3.3, 0.6, "14 Ta at 2.73–3.41 Å", -0.1], [2.6, 1.5, 0.6, "12 Ta at 2.69–3.31 Å", -0.16], [-0.2, 1.5, 2.5, "12 Ta at 2.70–3.37 Å", -0.36]]}, "structures_in_PBEsol": {"about": "Of the main states. Atoms are given in Å from the guest, with z along the line, and at the core y normal to {110}. The crystal's nearest neighbours are 2.84 Å apart. A Löwdin charge depends on its basis, and suits only a comparison of the two places.", "clean_core": {"atoms_unlike_the_crystal's_by_common_neighbour_analysis_in_2.84_ang_of_line": {"other": 3}}, "at_the_core": {"ang_from_the_core's_middle": 5.8, "clean_site's_Voronoi_volume_percent_over_the_crystal's": -0.3, "nearest_atoms": "13 Ta at 2.72–3.35 Å", "ang_off_its_site": 0.01, "host_atoms_that_moved_over_0.3_bonds": 0, "Lowdin_charge_e": 0.19, "moment_added_to_the_cell_muB": 0.0, "atoms": ["Ru 0.00 0.00 0.00", "Ta 1.33 2.22 -0.82", "Ta -1.31 2.28 0.77", "Ta 1.32 -2.26 -0.84", "Ta -1.31 -2.26 0.87", "Ta 0.00 0.01 2.80", "Ta 0.00 0.00 -2.80", "Ta -2.63 0.01 -1.10", "Ta 2.66 0.00 1.13", "Ta 2.70 0.00 -1.71", "Ta -2.69 0.02 1.74", "Ta -1.33 -2.32 -1.97", "Ta 1.35 2.30 2.02", "Ta 1.35 -2.32 2.00", "Ta -1.34 2.35 -2.08"]}, "in_the_perfect_crystal": {"nearest_atoms": "14 Ta at 2.78–3.30 Å", "ang_off_its_site": 0.0, "host_atoms_that_moved_over_0.3_bonds": 0, "Lowdin_charge_e": 0.18, "moment_added_to_the_cell_muB": 0.0, "atoms": ["Ru 0.00 0.00 0.00", "Ta -1.31 -2.27 0.93", "Ta 1.31 2.27 -0.93", "Ta -1.31 2.27 0.93", "Ta 1.31 -2.27 -0.93", "Ta -2.62 0.00 -0.93", "Ta 2.63 0.00 0.93", "Ta 0.00 0.00 2.80", "Ta 0.00 0.00 -2.80", "Ta -1.34 -2.33 -1.91", "Ta 1.35 2.33 1.91", "Ta 1.35 -2.33 1.91", "Ta -1.34 2.33 -1.91", "Ta -2.69 0.00 1.91", "Ta 2.69 0.00 -1.91"]}}, "notes_on_the_results": {"doubts": ["The defect is hardly bound or is repelled, so the value is only that of the best place tried, 6 Å from the core's middle, and would tend to zero farther out."]}, "run_times": ["PBEsol relaxation of the host alone in the dipole's cell, with a search for lower electronic states, in our DFT code (405 atoms): 93 s on one H100.", "a search of a defect's sites and shapes, with the learned potential PET-MAD, 2 runs (216 to 405 atoms): 68 to 120 s each on 16 vCPUs (AMD EPYC).", "PBEsol relaxation of the defect in the dipole's cell, with a search for lower electronic states, in our DFT code, 5 runs (405 atoms): 85 to 89 s each on one H200.", "PBEsol single point of the host alone in the dipole's cell, on a finer mesh, in our DFT code (405 atoms): 29 s on one H200.", "PBEsol single point of the defect in the dipole's cell, on a finer mesh, in our DFT code, 2 runs (405 atoms): 28 to 30 s each on one H200.", "r²SCAN single point of the defect in the dipole's cell, with a search for lower electronic states, in our DFT code (405 atoms): 126 s on one H200.", "r²SCAN single point of the host alone in the dipole's cell, with a search for lower electronic states, in our DFT code (405 atoms): 117 s on one H200.", "RPBE single point of the defect in the dipole's cell, with a search for lower electronic states, in our DFT code (405 atoms): 70 s on one H200.", "RPBE single point of the host alone in the dipole's cell, with a search for lower electronic states, in our DFT code (405 atoms): 63 s on one H200.", "PBEsol relaxation of the host alone in the perfect supercell, with a search for lower electronic states, in our DFT code (216 atoms): 680 s on 16 vCPUs (AMD EPYC).", "PBEsol relaxation of the defect in the perfect supercell, with a search for lower electronic states, in our DFT code (216 atoms): 1,126 s on 16 vCPUs (AMD EPYC).", "PBEsol single point of the host alone in the perfect supercell, on a finer mesh, in our DFT code (216 atoms): 20 s on one H200.", "PBEsol single point of the defect in the perfect supercell, on a finer mesh, in our DFT code (216 atoms): 21 s on one H200.", "r²SCAN single point of the defect in the perfect supercell, with a search for lower electronic states, in our DFT code (216 atoms): 2,521 s on 16 vCPUs (AMD EPYC).", "r²SCAN single point of the host alone in the perfect supercell, with a search for lower electronic states, in our DFT code (216 atoms): 1,587 s on 16 vCPUs (AMD EPYC).", "RPBE single point of the defect in the perfect supercell, with a search for lower electronic states, in our DFT code (216 atoms): 1,067 s on 16 vCPUs (Intel Xeon).", "RPBE single point of the host alone in the perfect supercell, with a search for lower electronic states, in our DFT code (216 atoms): 688 s on 16 vCPUs (AMD EPYC)."]}